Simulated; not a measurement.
{"reaction": "Hf(N(CH3)2)4 + SiH2Cl2 → Hf(N(CH3)2)3Cl + SiH2ClN(CH3)2", "what": "Exchange of ligands in the gas: N(CH3)2 on Hf changes places with Cl on the Si of SiH2Cl2.", "about": "One reaction of two uncharged molecules in the gas. The first is a precursor for atomic layer or chemical vapour deposition, a fragment of one or the product of its earlier exchanges, and the other a co-reactant, etchant, by-product or radical that it may meet. Such reactions run where doses overlap, and are only analogues of those on a surface. The reaction was listed by rule, so the same pair may react faster in another way, and its molecules may never have been made. Each is taken as a monomer, though some, such as BH3 and many of Al's, dimerise. Formulas show which atoms are joined, and no multiple bonds.", "method": {"program": "PySCF 2.15.1, in Gaussian basis sets with density fitting. Elements beyond Kr have scalar-relativistic core potentials, and lighter ones no relativity.", "search": "The learned potential OrbMol-v2 searched each molecule's shapes, conformers and spins. It sought the path from random guesses with the bonds half made, and by drawing the free molecules together, and followed each saddle down on both sides. Isomers of one complex are taken to interconvert freely.", "structures": "The lowest few forms of each molecule and the lowest path's saddles were relaxed in ωB97X-D3(BJ), in def2-TZVP with def2-SVP on C and H. So were that path's intermediates, and the reactants' complex and the deepest one where the potential binds them by over 34 kJ/mol, in one whole spin. That functional also gave the harmonic vibrations (by finite differences), the dipoles, the Mayer bond orders and the Hirshfeld charges, whose free atoms are spherical, spin-restricted Hartree–Fock ones.", "energies": "Single points on those structures in def2-TZVPD, with no counterpoise correction. ωB97M-V is the main method, and each molecule has the spin that is lowest in it. Open shells are unrestricted, and so is a singlet saddle, pair's complex or molecule with a partly filled d shell, where ωB97X-D3(BJ) finds that lower. Those states were tested for stability only in that functional, from which the others start. The d⁰ molecules of Cr, Ru and Os were tested too, unless a doubt says otherwise, but are taken as open shells only where all four functionals prefer that by 8 kJ/mol or more, since exact exchange favours it. Other singlet molecules are restricted and untested. r²SCAN has no exact exchange, and usually puts barriers too low. Spin–orbit coupling is left out, but for the levels of free O, OH and halogen atoms, which are from separate first-order PBE0 runs in our DFT code.", "thermal_terms": "Ideal gases at 1 bar, of rigid rotors with unscaled harmonic vibrations, each in one conformer. The entropy of modes under about 100 cm⁻¹ is damped by Grimme's formula. All the methods share these terms.", "rates": "Transition-state theory from the free reactants over each saddle, with Eckart's tunnelling. That is in series with their meeting, as hard spheres 5 Å across, and with the products' parting, by detailed balance with such a meeting (or for a single product, with its falling apart at kT/h). They're forward rates, in the limit of high pressure, with any complex in a steady state. An error of 10 kJ/mol changes one eightfold at 300 °C. The shared entropies' error can be tenfold too, and isn't in the spread."}, "known_errors": ["Against measurements on small molecules, ωB97M-V missed three of our five marks. Its reaction enthalpies are off by 7 kJ/mol on average (8%) in 27 cases with no transition metal, which passed, and by 20 (24%) in 14 with one, which missed. Its 16 rates of abstraction are off threefold on average, which passed. Its 12 other rates are off twentyfold, and their changes between like cases by 106%, which missed. The worst are its only two of transition metals: Ti(NMe2)4 with NH3 is ten million times too slow, for no known reason, and Fe(CO)4 with H2, which changes spin, 20,000 times too fast. Its 20 activation energies are off by 7 kJ/mol (42%), which missed. In that order CCSD(T), which lacks that Ti case, is off by 6%, 16%, elevenfold, eightfold and 21%. Four more cases have no calculated rate. Nearly all the rates are of silanes and germanes, and none is of Mo, W, Ru, Rh or Ir, nor of an exchange between centres, a silylation, an addition to an oxo or a transfer of O.", "In 47 random cases with a rate, most of them small, a separate search from other random starts gave one over ten times higher in 1 (2%), by 300,000 times, and over ten times lower in 2.", "DFT refines only the potential's lowest saddle for a stage, unless that fails. "], "molecules": {"Hf(N(CH3)2)4": {"spin": "singlet", "reacting_bonds": ["Hf–N 2.05 Å, order 1.04"], "charges_e": ["Hf +0.70"], "dipole_D": 0.01, "symmetry_number": 2}, "SiH2Cl2": {"spin": "singlet", "reacting_bonds": ["Si–Cl 2.04 Å, order 1.18"], "charges_e": ["Si +0.35"], "dipole_D": 1.23, "symmetry_number": 2}, "Hf(N(CH3)2)3Cl": {"spin": "singlet", "reacting_bonds": ["Hf–Cl 2.41 Å, order 1.01"], "charges_e": ["Hf +0.65"], "dipole_D": 3.08, "symmetry_number": 3}, "SiH2ClN(CH3)2": {"spin": "singlet", "reacting_bonds": ["Si–N 1.70 Å, order 1.21"], "charges_e": ["Si +0.36"], "dipole_D": 2.21, "symmetry_number": 1}}, "reaction_enthalpy_at_298_K_kJ_mol": {"ωB97M-V": -96.2, "PW6B95-D3(BJ)": -97.0, "PBE0-D3(BJ)": -95.3, "r²SCAN-D4": -96.9, "range": "1.7 kJ/mol, 2% of their mean size", "signs": "agree"}, "of_which_zero_point_kJ_mol": 6.5, "reaction_entropy_at_298_K_J_mol_K": -1.8, "ωB97M-V_reaction_free_energy_at_1_bar_kJ_mol": {"100 °C": -95.8, "200 °C": -95.9, "300 °C": -96.1, "400 °C": -96.3}, "paths": [{"whole_spin": "singlet", "tries": 402, "path": "The lowest found. A lower one may exist.", "stages": [{"no_barrier": "On the potential the free reactants can fall together into an intermediate with both the old and the new bonds with no barrier. ωB97X-D3(BJ) single points at 18 places on that approach, from +7 to -81 kJ/mol over those molecules in their lowest spins, show none over 4 kJ/mol, though one between two of them wouldn't show, and that functional and basis tend to bind more than ωB97M-V does."}, {"saddle_between": "an intermediate with both the old and the new bonds and the products' complex, by descents on the potential, whose saddle is like this one", "imaginary_mode_cm-1": "85i", "enthalpy_over_the_free_reactants_at_298_K_kJ_mol": {"ωB97M-V": -51.4, "PW6B95-D3(BJ)": -52.8, "PBE0-D3(BJ)": -48.4, "r²SCAN-D4": -45.2, "range": "7.6 kJ/mol, 15% of their mean size", "signs": "agree"}, "of_which_zero_point_kJ_mol": 13.1, "entropy_at_298_K_J_mol_K": -219.9, "parting": ["Hf–N 2.28 Å, order 0.46", "Si–Cl 2.32 Å, order 0.66"], "forming": ["Hf–Cl 2.63 Å, order 0.51", "Si–N 1.89 Å, order 0.75"], "charge_on_the_first_reactants_atoms_e": 0.18, "structure_Å": "Hf 0.00 0.00 0.00; C 0.51 0.12 3.05; H 0.03 -0.87 2.93; H 1.52 -0.04 3.47; H -0.08 0.68 3.80; N 0.55 0.82 1.78; C 1.13 2.15 1.92; H 2.16 2.11 2.31; H 0.54 2.77 2.62; H 1.17 2.67 0.96; C -2.51 1.75 -0.81; H -3.03 2.45 -1.49; H -3.16 0.89 -0.62; H -2.32 2.27 0.14; N -1.23 1.30 -1.40; C -1.51 0.43 -2.55; H -0.57 0.13 -3.04; H -2.05 -0.48 -2.22; H -2.13 0.95 -3.30; C 1.45 -2.59 0.48; H 1.00 -3.59 0.31; H 1.12 -2.25 1.47; H 2.55 -2.73 0.53; N 1.07 -1.64 -0.55; C 1.51 -2.05 -1.86; H 1.22 -1.31 -2.63; H 1.06 -3.03 -2.16; H 2.61 -2.16 -1.92; C -2.56 -0.52 1.67; H -2.21 0.46 2.04; H -3.59 -0.40 1.30; H -2.61 -1.21 2.55; N -1.66 -1.03 0.66; C -2.09 -2.33 0.17; H -1.38 -2.72 -0.57; H -3.09 -2.28 -0.31; H -2.17 -3.07 0.99; Cl 1.52 1.43 -1.60; Si -0.29 2.85 -1.96; H -0.29 3.57 -0.67; H -1.45 3.21 -2.82; Cl 1.03 3.96 -3.19"}], "lowest_complexes_found": [{"what": "the products' complex", "enthalpy_over_the_free_reactants_at_298_K_kJ_mol": {"ωB97M-V": -144.6, "PW6B95-D3(BJ)": -143.0, "PBE0-D3(BJ)": -135.8, "r²SCAN-D4": -131.7, "range": "12.9 kJ/mol, 9% of their mean size", "signs": "agree"}, "entropy_at_298_K_J_mol_K": -233.4, "parting": ["Hf–N 2.42 Å, order 0.37", "Si–Cl 4.13 Å, order 0.00"], "forming": ["Hf–Cl 2.39 Å, order 1.07", "Si–N 1.81 Å, order 0.84"], "other_bonds_between_the_two": ["N–Si 2.01 Å, order 0.58"], "charge_on_the_first_reactants_atoms_e": 0.36}, {"what": "an intermediate with both the old and the new bonds", "enthalpy_over_the_free_reactants_at_298_K_kJ_mol": {"ωB97M-V": -56.4, "PW6B95-D3(BJ)": -59.9, "PBE0-D3(BJ)": -55.6, "r²SCAN-D4": -51.0, "range": "8.9 kJ/mol, 16% of their mean size", "signs": "agree"}, "entropy_at_298_K_J_mol_K": -201.9, "parting": ["Hf–N 2.24 Å, order 0.52", "Si–Cl 2.17 Å, order 0.83"], "forming": ["Hf–Cl 2.73 Å, order 0.38", "Si–N 1.95 Å, order 0.66"], "charge_on_the_first_reactants_atoms_e": 0.18}, {"what": "the reactants' complex", "enthalpy_over_the_free_reactants_at_298_K_kJ_mol": {"ωB97M-V": -46.2, "PW6B95-D3(BJ)": -53.3, "PBE0-D3(BJ)": -43.4, "r²SCAN-D4": -38.5, "range": "14.8 kJ/mol, 33% of their mean size", "signs": "agree"}, "entropy_at_298_K_J_mol_K": -218.4, "parting": ["Hf–N 2.35 Å, order 0.38", "Si–Cl 2.10 Å, order 1.02"], "forming": ["Hf–Cl 2.97 Å, order 0.23", "Si–N 1.80 Å, order 0.89"], "other_bonds_between_the_two": ["Hf–Si 2.93 Å, order 0.19", "Hf–H 2.06 Å, order 0.34"], "charge_on_the_first_reactants_atoms_e": 0.14}]}], "rates": {"°C": [100, 200, 300, 400], "log10_rate_constant_cm3_per_molecule_and_s": {"ωB97M-V": [-10.7, -11.9, -12.6, -13.1], "PW6B95-D3(BJ)": [-10.5, -11.7, -12.5, -13.0], "PBE0-D3(BJ)": [-11.1, -12.2, -12.9, -13.3], "r²SCAN-D4": [-11.5, -12.5, -13.2, -13.6], "range": [1.0, 0.8, 0.7, 0.6]}, "ωB97M-V_log10_chance_per_collision": [-1.1, -2.3, -3.1, -3.6], "ωB97M-V_limited_at_300_°C_by": "a saddle", "ωB97M-V_tunnelling_factor_at_the_highest_saddle": [1.0, 1.0, 1.0, 1.0]}, "doubts": ["Some of these results are doubtful; see the notes after them."], "notes_on_the_results": {"doubts": ["Only one of the two searches found the lowest saddle, and it found no other near it. So this pair's saddles are easily missed, and a far lower one may exist.", "Its highest saddle lies below the free reactants in electronic energy, where transition-state theory overstates the rate."]}, "run_times": ["search over shapes, conformers and spins, with the learned potential OrbMol-v2, 2 runs (29 to 37 atoms): 64 to 169 s each on 16 vCPUs (AMD EPYC, Intel Xeon).", "ωB97X-D3(BJ) relaxations and vibrations, and single points in four functionals, in PySCF, 2 runs (29 to 37 atoms): 2,570 to 4,979 s each on 16 vCPUs (AMD EPYC, Intel Xeon).", "search over shapes, conformers and spins, with the learned potential OrbMol-v2, 2 runs (5 to 13 atoms): 13 to 32 s each on 4 vCPUs (AMD EPYC, Intel Xeon).", "ωB97X-D3(BJ) relaxations and vibrations, and single points in four functionals, in PySCF (5 atoms): 66 s on 4 vCPUs (AMD EPYC).", "ωB97X-D3(BJ) relaxations and vibrations, and single points in four functionals, in PySCF (13 atoms): 227 s on 8 vCPUs (Intel Xeon).", "search for a reaction's path, with the learned potential OrbMol-v2, 2 runs (42 atoms): 3,131 to 7,313 s each on 16 vCPUs (AMD EPYC).", "ωB97X-D3(BJ) single points along a path, in PySCF (42 atoms): 1,451 s on 32 vCPUs (AMD EPYC).", "ωB97X-D3(BJ) saddle search and vibrations, and single points in four functionals, in PySCF (42 atoms): 8,420 s on 32 vCPUs (AMD EPYC).", "ωB97X-D3(BJ) relaxation of a complex, its vibrations, and single points in four functionals, in PySCF, 3 runs (42 atoms): 8,170 to 10,358 s each on 32 vCPUs (AMD EPYC)."]}